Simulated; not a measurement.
{"subject": "Diffusion of Ti along the coincidence interface of Ru(0001) with N-terminated TiN(111)", "series": ["Solutes and the host's own atoms diffusing along the coincidence interface of Ru(0001) with N-terminated TiN(111), in which the moving element changes", "Diffusion of Ti along interfaces of Ru (hcp), in which the liner or cap changes"], "method": "Plane-wave PAW r²SCAN, at a cutoff of 510 eV, with no spin–orbit coupling, zero-point energy, tunnelling or entropy. The periodic cell has 187 sites and one defect, 10.8 Å from its images. Its size is fixed, as are the atoms at its second interface, 12.3 Å away through the Ru and 8.9 Å on the other side. The perfect crystal's cell has 96 sites, and meshes that are about as dense. A learned potential proposed the defect's forms and the hops between them, some of several atoms at once, from 4.5 Å into the Ru, where heights are negative, to 1.0 Å beyond the interface. The guest wasn't tried on the sites of the TiN or inside that, where it may lie lower. An optimiser of ours then relaxed on r²SCAN's forces the forms that might be lowest, and the forms and saddles of the lowest routes, aiming at 0.03 eV/Å, on 4 k-points and with a Gaussian smearing of 0.25 eV. Those runs had no spin. It passed by those of the host's hops that the potential, corrected by the case's DFT results, put about 0.3 eV or more under their route's top. Hops in which atoms pass from site to site in a ring round the cell were left out. Each relaxed hop was traced from end to end, in steps that move no atom by more than about 1 Å, so a short one may have no points but its ends and its top. No frequencies were calculated. Each energy is a single point on 27 k-points, with a search for lower electronic states, extrapolated from a smearing of 0.15 eV. There the program solves a few k-points and interpolates to the rest, and the search's trials take a coarser mesh. The other methods are such single points on r²SCAN's deciding structures, on 27 k-points, scaled to their own volume of Ru: PBEsol (480 eV, lengths × 0.9954) and RPBE (480 eV, lengths × 1.0116). Lengths, charges and moments are r²SCAN's. A route is a chain of hops that carries Ti on without end, at least partly along the named direction, and its migration barrier is its highest point over that defect's lowest form. A guest and its vacancy or extra atom travel together, within about half the cell's width, so routes on which they part are left out. Each activation energy counts from the lowest state in its own cell, so where the interface binds the mover it can have a higher one than the crystal and still carry more. An activation energy adds the cost of forming that defect from the lowest state of Ti in the same cell, with the host's atoms taken from or given to the perfect crystal.", "known_errors": "In random cases without a gap, a second search, twice as hard and on another potential, changed the easiest direction's value by 0.03 eV on average (2% of the mean value), and by over 0.1 eV in 4 of 32, and the other direction's by 0.02 eV on average (1% of the mean value), and by over 0.1 eV in 3 of 32. In tests, mostly of metals' grain boundaries, a new search in a cell of about twice the area changed the easiest direction's value by 0.15 eV on average (8% of the mean value), and by over 0.1 eV in 7 of 12, and the other direction's by 0.13 eV on average (6% of the mean value), and by over 0.1 eV in 3 of 11. One ordered boundary or interface at 0 K isn't a real one, which is more disordered and has many routes.", "lab_check": "This sort missed its lab check, of activation energies along wires' interfaces. Differences between liners or caps were off by 0.39 eV, or 128% of their measured size. Real liners and caps are often amorphous, and ours are crystals.", "clean_interface": {"method": "r²SCAN", "surface_cells_of_wire_and_partner": [16, 13], "angle_between_their_shortest_lattice_vectors_deg": 13.9, "wire_strain_percent": 0, "partner_principal_strains_percent": [0.3, 0.3], "wire_thickness_A": 12.3, "partner_thickness_A": 8.9, "wire_atoms_in_a_full_layer": 16, "wire_atoms_added_at_the_interface": 0, "wires_outer_layers": [{"atoms": 16, "spacing_from_the_partners_first_layer_A": 1.81}], "pairs_across_the_interface": {"Ru-N": {"shortest_A": 2.0, "within_2.6_A": {"pairs_per_nm2": 23.7, "mean_A": 2.21}}, "Ru-Ti": {"shortest_A": 2.84, "within_3.67_A": {"pairs_per_nm2": 36.5, "mean_A": 3.27}}}, "work_of_separation_J_m2": 2.63, "work_of_parting_one_layer_within_the_wire_J_m2": 5.77, "found_by": "learned potentials' searches over translations and the number of the wire's atoms, with the lowest forms relaxed in r²SCAN. The orientation and termination were chosen, and the interface was kept sharp."}, "in_the_perfect_crystal": [{"defect": "Ti on a site", "searched": {"PET-MAD": {"starts": 5, "forms": 1}, "r²SCAN": {"forms": 1}}, "forms": [{"form": "A", "Ti": {"neighbours_A": {"Ru": [2.66, 2.66, 2.66, 2.66, 2.66, 2.66, 2.72, 2.73, 2.73, 2.73, 2.73, 2.73]}, "next_atom_beyond_those_A": 3.77, "Voronoi_volume_A3": 13.8, "from_the_nearest_Ru_site_A": 0.0, "Bader_charge_e": 1.46}, "over_the_lowest_form_eV": {"r²SCAN": 0.0}}], "lowest_form_over_the_lowest_state_of_Ti_here_eV": {"r²SCAN": 0.0, "PBEsol": 0.0, "RPBE": 0.0}}, {"defect": "Ti in place of Ru, with one Ru vacancy", "searched": {"PET-MAD": {"starts": 40, "forms": 15, "paths": 51}, "r²SCAN": {"forms": 9, "paths": 2, "further_tops_looked_at": 6}}, "forms": [{"form": "A", "Ti": {"neighbours_A": {"Ru": [2.61, 2.61, 2.65, 2.65, 2.72, 2.72, 2.72, 2.75, 2.75, 2.78, 2.78]}, "next_atom_beyond_those_A": 3.67, "Voronoi_volume_A3": 15.2, "from_the_nearest_Ru_site_A": 0.13, "Bader_charge_e": 1.45}, "emptiest_Ru_site_before_it_was_emptied": {"neighbours_A": {"Ru": [2.64, 2.64, 2.64, 2.64, 2.64, 2.64, 2.7, 2.7, 2.7, 2.7, 2.7, 2.7]}, "next_atom_beyond_those_A": 3.78, "Voronoi_volume_A3": 13.5}, "nearest_atom_to_that_site_now_A": 2.51, "Ti_to_that_A": 2.51, "over_the_lowest_form_eV": {"r²SCAN": 0.0}}, {"form": "B", "Ti": {"neighbours_A": {"Ru": [2.62, 2.62, 2.65, 2.67, 2.67, 2.7, 2.7, 2.71, 2.76, 2.8, 2.87]}, "next_atom_beyond_those_A": 3.66, "Voronoi_volume_A3": 15.2, "from_the_nearest_Ru_site_A": 0.13, "Bader_charge_e": 1.45}, "emptiest_Ru_site_before_it_was_emptied": {"neighbours_A": {"Ru": [2.64, 2.64, 2.64, 2.64, 2.64, 2.64, 2.7, 2.7, 2.7, 2.7, 2.7, 2.7]}, "next_atom_beyond_those_A": 3.78, "Voronoi_volume_A3": 13.5}, "nearest_atom_to_that_site_now_A": 2.58, "Ti_to_that_A": 2.58, "over_the_lowest_form_eV": {"r²SCAN": 0.07}}, {"form": "C", "Ti": {"neighbours_A": {"Ru": [2.66, 2.66, 2.66, 2.66, 2.67, 2.67, 2.72, 2.72, 2.72, 2.72, 2.72, 2.73]}, "next_atom_beyond_those_A": 3.77, "Voronoi_volume_A3": 13.8, "from_the_nearest_Ru_site_A": 0.0, "Bader_charge_e": 1.46}, "emptiest_Ru_site_before_it_was_emptied": {"neighbours_A": {"Ru": [2.64, 2.64, 2.64, 2.64, 2.64, 2.64, 2.7, 2.7, 2.7, 2.7, 2.7, 2.7]}, "next_atom_beyond_those_A": 3.78, "Voronoi_volume_A3": 13.5}, "nearest_atom_to_that_site_now_A": 2.6, "Ti_to_that_A": 6.58, "over_the_lowest_form_eV": {"r²SCAN": 0.07}}, {"form": "D", "Ti": {"neighbours_A": {"Ru": [2.66, 2.66, 2.66, 2.66, 2.66, 2.66, 2.71, 2.71, 2.72, 2.72, 2.74, 2.74]}, "next_atom_beyond_those_A": 3.77, "Voronoi_volume_A3": 13.8, "from_the_nearest_Ru_site_A": 0.01, "Bader_charge_e": 1.45}, "emptiest_Ru_site_before_it_was_emptied": {"neighbours_A": {"Ru": [2.64, 2.64, 2.64, 2.64, 2.64, 2.64, 2.7, 2.7, 2.7, 2.7, 2.7, 2.7]}, "next_atom_beyond_those_A": 3.78, "Voronoi_volume_A3": 13.5}, "nearest_atom_to_that_site_now_A": 2.61, "Ti_to_that_A": 4.69, "over_the_lowest_form_eV": {"r²SCAN": 0.08}}], "lowest_form_over_the_lowest_state_of_Ti_here_eV": {"r²SCAN": 2.77, "PBEsol": 2.97, "RPBE": 2.6}, "main_hops": [{"hop": 1, "between_forms": ["A", "A"], "atoms_that_move_A": [["Ti", 2.38]], "Ti_at_the_top": {"neighbours_A": {"Ru": [2.43, 2.44, 2.44, 2.44]}, "next_atom_beyond_those_A": 2.99, "Voronoi_volume_A3": 17.2, "Bader_charge_e": 1.43}, "top_over_its_two_ends_eV": {"r²SCAN": [0.69, 0.69]}, "top_over_the_lowest_form_eV": {"r²SCAN": 0.69}}, {"hop": 2, "between_forms": ["A", "B"], "atoms_that_move_A": [["Ru", 2.65]], "Ru_at_the_top": {"neighbours_A": {"Ti": [2.38], "Ru": [2.44, 2.48, 2.5]}, "next_atom_beyond_those_A": 2.92, "Voronoi_volume_A3": 17.2, "Bader_charge_e": -0.14}, "top_over_its_two_ends_eV": {"r²SCAN": [2.29, 2.22]}, "top_over_the_lowest_form_eV": {"r²SCAN": 2.29}}], "lowest_route_in_any_direction": {"hops_in_a_repeat": 6, "repeat_A": 4.26, "highest_hop": 2, "migration_barrier_eV": {"r²SCAN": 2.29, "PBEsol": 2.35, "RPBE": 2.13}}}, {"defect": "Ti as an interstitial, or on a site beside an interstitial Ru atom", "not_calculated": "The learned potential put this defect's forms, and any routes that it found, over 1 eV above another's."}], "at_the_interface": [{"defect": "Ti on a site", "searched": {"PET-MAD": {"starts": 28, "forms": 12}, "r²SCAN": {"forms": 2}}, "forms": [{"form": "A", "Ti": {"height_A": -0.47, "neighbours_A": {"N": [2.06, 2.07, 2.24]}, "next_atom_beyond_those_A": 2.66, "Voronoi_volume_A3": 12.3, "from_the_nearest_Ru_site_A": 0.43, "Bader_charge_e": 1.65}, "over_the_lowest_form_eV": {"r²SCAN": 0.0}}], "lowest_form_over_the_lowest_state_of_Ti_here_eV": {"r²SCAN": 0.0, "PBEsol": 0.0, "RPBE": 0.0}}, {"defect": "Ti in place of Ru, with one Ru vacancy", "searched": {"PET-MAD": {"starts": 288, "forms": 275, "paths": 313}, "r²SCAN": {"forms": 17, "paths": 12, "further_tops_looked_at": 8}}, "forms": [{"form": "A", "Ti": {"height_A": -0.55, "neighbours_A": {"N": [2.12, 2.13, 2.2]}, "next_atom_beyond_those_A": 2.64, "Voronoi_volume_A3": 12.0, "from_the_nearest_Ru_site_A": 0.33, "Bader_charge_e": 1.65}, "emptiest_Ru_site_before_it_was_emptied": {"height_A": -0.82, "neighbours_A": {"N": [2.2, 2.25]}, "next_atom_beyond_those_A": 2.6, "Voronoi_volume_A3": 12.6}, "nearest_atom_to_that_site_now_A": 2.28, "Ti_to_that_A": 4.64, "over_the_lowest_form_eV": {"r²SCAN": 0.0}}, {"form": "B", "Ti": {"height_A": -0.46, "neighbours_A": {"N": [2.06, 2.06, 2.24]}, "next_atom_beyond_those_A": 2.63, "Voronoi_volume_A3": 12.3, "from_the_nearest_Ru_site_A": 0.44, "Bader_charge_e": 1.66}, "emptiest_Ru_site_before_it_was_emptied": {"height_A": -0.88, "neighbours_A": {"N": [2.43, 2.43, 2.43], "Ru": [2.6, 2.6, 2.6, 2.66, 2.66, 2.66, 2.74, 2.74, 2.74], "Ti": [2.84]}, "next_atom_beyond_those_A": 3.78, "Voronoi_volume_A3": 12.4}, "nearest_atom_to_that_site_now_A": 2.4, "Ti_to_that_A": 4.6, "over_the_lowest_form_eV": {"r²SCAN": 0.0}}, {"form": "C", "Ti": {"height_A": -0.45, "neighbours_A": {"N": [2.0, 2.08, 2.25]}, "next_atom_beyond_those_A": 2.67, "Voronoi_volume_A3": 13.0, "from_the_nearest_Ru_site_A": 0.43, "Bader_charge_e": 1.67}, "emptiest_Ru_site_before_it_was_emptied": {"height_A": -0.82, "neighbours_A": {"N": [2.2, 2.25]}, "next_atom_beyond_those_A": 2.6, "Voronoi_volume_A3": 12.6}, "nearest_atom_to_that_site_now_A": 2.25, "Ti_to_that_A": 2.68, "over_the_lowest_form_eV": {"r²SCAN": 0.01}}, {"form": "D", "Ti": {"height_A": -0.56, "neighbours_A": {"N": [2.05, 2.15, 2.24]}, "next_atom_beyond_those_A": 2.65, "Voronoi_volume_A3": 12.6, "from_the_nearest_Ru_site_A": 0.34, "Bader_charge_e": 1.67}, "emptiest_Ru_site_before_it_was_emptied": {"height_A": -0.93, "neighbours_A": {"N": [2.1]}, "next_atom_beyond_those_A": 2.55, "Voronoi_volume_A3": 12.7}, "nearest_atom_to_that_site_now_A": 2.11, "Ti_to_that_A": 2.55, "over_the_lowest_form_eV": {"r²SCAN": 0.52}}, {"form": "E", "Ti": {"height_A": -0.56, "neighbours_A": {"N": [2.01, 2.21, 2.35], "Ru": [2.56, 2.63]}, "next_atom_beyond_those_A": 2.69, "Voronoi_volume_A3": 12.2, "from_the_nearest_Ru_site_A": 0.48, "Bader_charge_e": 1.64}, "emptiest_Ru_site_before_it_was_emptied": {"height_A": -0.93, "neighbours_A": {"N": [2.1]}, "next_atom_beyond_those_A": 2.55, "Voronoi_volume_A3": 12.7}, "nearest_atom_to_that_site_now_A": 2.12, "Ti_to_that_A": 4.64, "over_the_lowest_form_eV": {"r²SCAN": 0.88}}, {"form": "F", "Ti": {"height_A": -0.57, "neighbours_A": {"N": [1.98, 2.25, 2.37]}, "next_atom_beyond_those_A": 2.63, "Voronoi_volume_A3": 12.9, "from_the_nearest_Ru_site_A": 0.45, "Bader_charge_e": 1.64}, "emptiest_Ru_site_before_it_was_emptied": {"height_A": -0.88, "neighbours_A": {"N": [2.43, 2.43, 2.43], "Ru": [2.6, 2.6, 2.6, 2.66, 2.66, 2.66, 2.74, 2.74, 2.74], "Ti": [2.84]}, "next_atom_beyond_those_A": 3.78, "Voronoi_volume_A3": 12.4}, "nearest_atom_to_that_site_now_A": 2.43, "Ti_to_that_A": 2.79, "over_the_lowest_form_eV": {"r²SCAN": 0.9}}, {"form": "G", "Ti": {"height_A": -0.58, "neighbours_A": {"N": [2.03, 2.14, 2.33], "Ru": [2.52]}, "next_atom_beyond_those_A": 2.67, "Voronoi_volume_A3": 13.0, "from_the_nearest_Ru_site_A": 0.63, "Bader_charge_e": 1.67}, "emptiest_Ru_site_before_it_was_emptied": {"height_A": -0.91, "neighbours_A": {"N": [2.09]}, "next_atom_beyond_those_A": 2.56, "Voronoi_volume_A3": 12.6}, "nearest_atom_to_that_site_now_A": 2.06, "Ti_to_that_A": 2.31, "over_the_lowest_form_eV": {"r²SCAN": 0.92}}], "lowest_form_over_the_lowest_state_of_Ti_here_eV": {"r²SCAN": 0.95, "PBEsol": 1.3, "RPBE": 0.85}, "main_hops": [{"hop": 1, "between_forms": ["D", "F"], "atoms_that_move_A": [["Ti", 2.64]], "Ti_at_the_top": {"height_A": -0.85, "neighbours_A": {"N": [1.89]}, "next_atom_beyond_those_A": 2.41, "Voronoi_volume_A3": 15.8, "Bader_charge_e": 1.57}, "top_over_its_two_ends_eV": {"r²SCAN": [1.52, 1.14]}, "top_over_the_lowest_form_eV": {"r²SCAN": 2.04}}, {"hop": 2, "between_forms": ["D", "one that isn't listed"], "atoms_that_move_A": [["Ru", 2.73]], "Ru_at_the_top": {"height_A": -0.95, "neighbours_A": {"N": [2.0], "Ti": [2.36], "Ru": [2.41, 2.6, 2.7, 2.71]}, "next_atom_beyond_those_A": 3.06, "Voronoi_volume_A3": 15.7, "Bader_charge_e": 0.13, "moment_muB": 0.69}, "top_over_the_lowest_form_eV": {"r²SCAN": 2.62}}, {"hop": 3, "between_forms": ["E", "G"], "atoms_that_move_A": [["Ru", 2.81]], "Ru_at_the_top": {"height_A": -0.97, "neighbours_A": {"N": [2.02], "Ru": [2.4, 2.44, 2.56, 2.67, 2.71]}, "next_atom_beyond_those_A": 3.04, "Voronoi_volume_A3": 15.3, "Bader_charge_e": 0.26, "moment_muB": 0.65}, "top_over_its_two_ends_eV": {"r²SCAN": [1.75, 1.72]}, "top_over_the_lowest_form_eV": {"r²SCAN": 2.64}}], "lowest_route_along_[2-1-10]": {"hops_in_a_repeat": 19, "repeat_A": {"[2-1-10]": 10.82, "[01-10]": 0.0}, "highest_hop": 3, "migration_barrier_eV": {"r²SCAN": 2.64, "PBEsol": 2.86, "RPBE": 2.48}}, "lowest_route_along_[01-10]": {"hops_in_a_repeat": 19, "repeat_A": {"[2-1-10]": 5.41, "[01-10]": 9.37}, "highest_hop": 3, "migration_barrier_eV": {"r²SCAN": 2.64, "PBEsol": 2.86, "RPBE": 2.48}}}, {"defect": "Ti as an interstitial, or on a site beside an interstitial Ru atom", "not_calculated": "The learned potential put this defect's forms, and any routes that it found, over 1 eV above another's."}], "result": {"in the perfect crystal": {"carried_in_r²SCAN_by": "Ti in place of Ru, with one Ru vacancy", "activation_energy_eV": {"r²SCAN": 5.06, "PBEsol": 5.33, "RPBE": 4.73}}, "along [2-1-10]": {"carried_in_r²SCAN_by": "Ti in place of Ru, with one Ru vacancy", "activation_energy_eV": {"r²SCAN": 3.59, "PBEsol": 4.16, "RPBE": 3.33}}, "along [01-10]": {"carried_in_r²SCAN_by": "Ti in place of Ru, with one Ru vacancy", "activation_energy_eV": {"r²SCAN": 3.59, "PBEsol": 4.16, "RPBE": 3.33}}, "segregation_energy_eV_negative_if_bound": {"r²SCAN": -2.17, "PBEsol": -2.32, "RPBE": -2.07}, "easiest_top_over_the_lowest_state_in_the_perfect_crystal_eV": {"r²SCAN": 1.42, "PBEsol": 1.84, "RPBE": 1.26}, "easiest_direction_less_the_perfect_crystal_eV": {"r²SCAN": -1.47, "PBEsol": -1.17, "RPBE": -1.4}, "agreement": "The methods agree on the sign. In r²SCAN, PBEsol and RPBE the activation energy is lower along the interface. They span 0.30 eV, or 20% of the largest.", "with_the_segregation_energy_counted": {"about": "That difference plus the segregation energy is the change in the activation energy of the flux of Ti, while it's dilute and in equilibrium with the perfect crystal. A strongly bound one soon fills its sites, and then gains less.", "easiest_direction_less_the_perfect_crystal_eV": {"r²SCAN": -3.64, "PBEsol": -3.49, "RPBE": -3.47}, "agreement": "The methods agree on the sign. In r²SCAN, PBEsol and RPBE that flux has a lower activation energy along the interface. They span 0.17 eV, or 5% of the largest."}, "log10_rates": {"about": "The common logarithm of (kT/h) exp(−E/kT), per second, with that activation energy as E. The prefactor is assumed, and entropies and correlation are left out, so it may be off by a few powers of ten.", "at_100_C": {"easiest direction": {"r²SCAN": -35.6, "PBEsol": -43.3, "RPBE": -32.1, "spread": 11.2}, "perfect crystal": {"r²SCAN": -55.4, "PBEsol": -59.1, "RPBE": -51.0, "spread": 8.1}}, "at_400_C": {"easiest direction": {"r²SCAN": -13.7, "PBEsol": -18.0, "RPBE": -11.8, "spread": 6.2}, "perfect crystal": {"r²SCAN": -24.7, "PBEsol": -26.8, "RPBE": -22.3, "spread": 4.5}}}}, "structures": {"of": "Ti in place of Ru, with one Ru vacancy, at the interface, relaxed in r²SCAN", "cell_A": [[10.8172, 0.0, 0.0], [-5.4086, 9.368, 0.0], [0.0, 0.0, 21.232]], "interface_at_z_A": 10.62, "symbols": "Ti Ti Ti Ti Ti Ti Ti Ti Ti Ti Ti Ti Ti N N N N N N N N N N N N N Ru Ru Ru Ru Ru Ru Ru Ru Ru Ru Ru Ru Ru Ru Ru Ru N N N N N N N N N N N N N Ti Ti Ti Ti Ti Ti Ti Ti Ti Ti Ti Ti Ti N N N N N N N N N N N N N Ti Ti Ti Ti Ti Ti Ti Ti Ti Ti Ti Ti Ti N N N N N N N N N N N N N Ru Ru Ru Ru Ru Ru Ru Ru Ru Ru Ru Ru Ru Ru Ru Ru Ru Ru Ru Ru Ru Ru Ru Ru Ru Ru Ru Ru Ru Ru Ru Ru Ru Ru Ru Ru Ru Ru Ru Ru Ru Ru Ru Ru Ru Ru Ru Ru Ru Ru Ru Ru Ru Ru Ru Ru Ru Ru Ru Ru Ru Ru Ru Ru Ru Ru Ru Ru Ru Ru Ru Ru Ru Ru Ru Ru Ru Ru Ti", "lowest_form_A": [[7.05, 2.64, 17.57], [9.14, 0.45, 17.53], [-0.86, 3.33, 17.61], [5.87, 7.68, 17.61], [1.25, 1.21, 17.66], [2.05, 4.12, 17.53], [-2.89, 5.52, 17.57], [-2.04, 8.42, 17.53], [4.15, 1.97, 17.61], [5.0, 4.84, 17.57], [-0.01, 6.27, 17.53], [0.85, 9.13, 17.53], [2.9, 6.96, 17.53], [8.69, 2.13, 18.5], [5.36, 9.35, 18.65], [0.83, 2.95, 18.65], [-3.27, 7.19, 18.5], [2.96, 0.7, 18.65], [3.74, 3.67, 18.5], [-1.24, 5.04, 18.5], [-0.4, 7.94, 18.65], [5.81, 1.44, 18.5], [6.66, 4.33, 18.43], [1.65, 5.78, 18.65], [2.5, 8.64, 18.65], [4.58, 6.51, 18.5], [-4.25, 8.99, 20.37], [-0.08, 2.08, 20.37], [-1.44, 4.42, 20.41], [-2.9, 6.71, 20.42], [-1.46, 8.97, 20.31], [2.67, 1.92, 20.37], [1.29, 4.35, 20.31], [-0.12, 6.71, 20.39], [1.29, 9.0, 20.39], [5.38, 1.93, 20.41], [3.97, 4.24, 20.42], [2.57, 6.64, 20.39], [3.92, 9.04, 20.31], [8.09, 2.05, 20.42], [6.66, 4.33, 20.43], [5.22, 6.63, 20.41], [-3.38, 7.25, 11.59], [-1.27, 5.08, 11.46], [-0.35, 7.91, 11.46], [0.82, 2.91, 11.61], [1.57, 5.83, 11.4], [2.41, 8.6, 11.48], [2.88, 0.7, 11.63], [3.68, 3.62, 11.54], [4.5, 6.5, 11.5], [10.76, 0.03, 11.63], [5.78, 1.41, 11.48], [6.65, 4.4, 11.34], [8.67, 2.13, 11.47], [6.16, 6.03, 12.48], [8.25, 3.86, 12.43], [-1.71, 6.76, 12.52], [-0.45, 1.73, 12.49], [0.38, 4.59, 12.58], [1.22, 7.45, 12.71], [-3.81, 8.91, 12.52], [2.48, 2.39, 12.51], [3.27, 5.27, 12.56], [4.1, 8.18, 12.54], [4.57, 0.22, 12.54], [5.4, 3.11, 12.39], [7.46, 0.98, 12.53], [-2.94, 5.52, 13.8], [-0.88, 3.37, 13.82], [-0.04, 6.25, 13.84], [1.22, 1.21, 13.89], [2.05, 4.1, 13.84], [2.9, 6.97, 13.84], [-2.1, 8.41, 13.86], [4.15, 1.94, 13.83], [4.97, 4.82, 13.79], [5.8, 7.7, 13.85], [0.8, 9.15, 13.84], [7.04, 2.66, 13.78], [9.12, 0.49, 13.84], [6.63, 4.33, 14.98], [8.72, 2.17, 15.03], [-1.25, 5.05, 15.03], [5.38, 9.38, 15.07], [0.82, 2.89, 15.07], [1.65, 5.79, 15.06], [-3.34, 7.22, 15.04], [2.9, 0.73, 15.07], [3.73, 3.62, 15.02], [4.53, 6.52, 15.03], [-0.43, 7.91, 15.05], [5.8, 1.43, 15.02], [2.46, 8.65, 15.05], [8.3, 3.85, 16.2], [-0.42, 1.69, 16.28], [0.4, 4.57, 16.26], [-3.76, 8.91, 16.28], [2.48, 2.4, 16.28], [3.31, 5.29, 16.24], [-1.68, 6.74, 16.24], [4.56, 0.25, 16.25], [5.39, 3.13, 16.2], [6.23, 6.02, 16.21], [1.24, 7.46, 16.27], [7.48, 0.98, 16.24], [4.15, 8.18, 16.26], [-0.1, 0.44, 1.21], [-1.43, 2.78, 1.24], [-2.8, 5.11, 1.25], [-4.16, 7.46, 1.24], [2.61, 0.42, 1.21], [1.27, 2.77, 1.21], [-0.08, 5.11, 1.23], [-1.45, 7.46, 1.21], [5.31, 0.41, 1.22], [3.96, 2.75, 1.24], [2.61, 5.1, 1.21], [1.26, 7.45, 1.22], [8.03, 0.43, 1.21], [6.68, 2.78, 1.26], [5.32, 5.1, 1.25], [3.96, 7.47, 1.22], [3.97, 9.02, 3.36], [8.04, 1.99, 3.36], [6.68, 4.33, 3.37], [5.32, 6.66, 3.36], [-4.14, 9.01, 3.36], [-0.07, 1.99, 3.36], [-1.43, 4.34, 3.37], [-2.79, 6.67, 3.36], [-1.43, 9.0, 3.35], [2.63, 1.98, 3.36], [1.28, 4.33, 3.36], [-0.08, 6.67, 3.35], [1.28, 9.01, 3.36], [5.34, 1.98, 3.35], [3.98, 4.32, 3.37], [2.62, 6.67, 3.35], [8.05, 0.42, 5.51], [6.7, 2.77, 5.52], [5.36, 5.11, 5.52], [4.0, 7.45, 5.51], [-0.06, 0.42, 5.51], [-1.42, 2.76, 5.51], [-2.77, 5.1, 5.51], [-4.11, 7.45, 5.5], [2.64, 0.43, 5.5], [1.28, 2.77, 5.5], [-0.06, 5.1, 5.52], [-1.41, 7.45, 5.51], [5.34, 0.43, 5.52], [3.99, 2.76, 5.5], [2.64, 5.11, 5.52], [1.29, 7.46, 5.55], [4.0, 9.01, 7.62], [8.04, 2.01, 7.64], [6.72, 4.29, 7.68], [5.37, 6.66, 7.64], [-4.1, 9.01, 7.61], [-0.05, 1.98, 7.61], [-1.41, 4.33, 7.67], [-2.75, 6.65, 7.64], [-1.4, 9.01, 7.6], [2.65, 1.99, 7.61], [1.31, 4.34, 7.63], [-0.02, 6.67, 7.65], [1.3, 9.01, 7.67], [5.39, 2.01, 7.64], [4.04, 4.32, 7.65], [2.64, 6.68, 7.64], [8.09, 0.36, 9.73], [5.4, 5.15, 9.78], [4.08, 7.41, 9.68], [-0.03, 0.36, 9.66], [-1.41, 2.69, 9.69], [-2.68, 5.1, 9.8], [-4.0, 7.46, 9.68], [2.69, 0.47, 9.66], [1.25, 2.77, 9.65], [-0.04, 5.09, 9.77], [-1.34, 7.51, 9.67], [5.36, 0.53, 9.71], [3.94, 2.83, 9.71], [2.64, 5.14, 9.7], [1.29, 7.46, 10.06]], "top_of_the_easiest_route_A": [[7.05, 2.64, 17.57], [9.14, 0.45, 17.53], [-0.86, 3.33, 17.61], [5.87, 7.68, 17.61], [1.25, 1.21, 17.66], [2.05, 4.12, 17.53], [-2.89, 5.52, 17.57], [-2.04, 8.42, 17.53], [4.15, 1.97, 17.61], [5.0, 4.84, 17.57], [-0.01, 6.27, 17.53], [0.85, 9.13, 17.53], [2.9, 6.96, 17.53], [8.69, 2.13, 18.5], [5.36, 9.35, 18.65], [0.83, 2.95, 18.65], [-3.27, 7.19, 18.5], [2.96, 0.7, 18.65], [3.74, 3.67, 18.5], [-1.24, 5.04, 18.5], [-0.4, 7.94, 18.65], [5.81, 1.44, 18.5], [6.66, 4.33, 18.43], [1.65, 5.78, 18.65], [2.5, 8.64, 18.65], [4.58, 6.51, 18.5], [-4.25, 8.99, 20.37], [-0.08, 2.08, 20.37], [-1.44, 4.42, 20.41], [-2.9, 6.71, 20.42], [-1.46, 8.97, 20.31], [2.67, 1.92, 20.37], [1.29, 4.35, 20.31], [-0.12, 6.71, 20.39], [1.29, 9.0, 20.39], [5.38, 1.93, 20.41], [3.97, 4.24, 20.42], [2.57, 6.64, 20.39], [3.92, 9.04, 20.31], [8.09, 2.05, 20.42], [6.66, 4.33, 20.43], [5.22, 6.63, 20.41], [-3.31, 7.21, 11.55], [-1.19, 5.09, 11.48], [-0.3, 7.89, 11.54], [0.89, 2.88, 11.63], [1.74, 5.78, 11.5], [2.52, 8.58, 11.43], [2.98, 0.67, 11.58], [3.8, 3.54, 11.6], [4.57, 6.46, 11.49], [10.8, -0.02, 11.61], [6.04, 1.41, 11.38], [6.69, 4.29, 11.4], [8.73, 2.04, 11.54], [6.24, 5.97, 12.5], [8.4, 3.84, 12.46], [-1.65, 6.74, 12.51], [-0.38, 1.68, 12.49], [0.46, 4.57, 12.54], [1.29, 7.42, 12.71], [-3.73, 8.88, 12.48], [2.55, 2.34, 12.49], [3.37, 5.22, 12.54], [4.18, 8.13, 12.58], [4.67, 0.2, 12.49], [5.5, 3.02, 12.48], [7.58, 0.94, 12.71], [-2.88, 5.5, 13.79], [-0.82, 3.35, 13.82], [0.02, 6.23, 13.84], [1.28, 1.19, 13.87], [2.1, 4.08, 13.85], [2.96, 6.94, 13.86], [-2.04, 8.4, 13.83], [4.21, 1.9, 13.83], [5.04, 4.79, 13.82], [5.86, 7.67, 13.84], [0.86, 9.12, 13.86], [7.11, 2.64, 13.84], [9.21, 0.46, 13.88], [6.69, 4.31, 14.99], [8.78, 2.16, 15.06], [-1.2, 5.05, 15.02], [5.43, 9.36, 15.06], [0.86, 2.88, 15.06], [1.7, 5.77, 15.06], [-3.3, 7.2, 15.02], [2.95, 0.71, 15.05], [3.78, 3.6, 15.03], [4.59, 6.5, 15.05], [-0.38, 7.91, 15.04], [5.84, 1.4, 15.05], [2.51, 8.63, 15.08], [8.35, 3.84, 16.21], [-0.38, 1.68, 16.29], [0.43, 4.56, 16.25], [-3.73, 8.89, 16.28], [2.51, 2.39, 16.28], [3.34, 5.27, 16.24], [-1.65, 6.73, 16.24], [4.59, 0.24, 16.26], [5.42, 3.12, 16.21], [6.27, 6.0, 16.21], [1.26, 7.44, 16.27], [7.51, 0.96, 16.25], [4.18, 8.16, 16.27], [-0.12, 0.45, 1.21], [-1.46, 2.78, 1.24], [-2.83, 5.12, 1.25], [-4.19, 7.47, 1.23], [2.58, 0.43, 1.2], [1.24, 2.78, 1.21], [-0.1, 5.12, 1.22], [-1.47, 7.46, 1.22], [5.28, 0.42, 1.23], [3.94, 2.76, 1.24], [2.59, 5.12, 1.21], [1.24, 7.46, 1.21], [8.0, 0.44, 1.22], [6.65, 2.78, 1.25], [5.29, 5.11, 1.25], [3.93, 7.48, 1.22], [3.92, 9.04, 3.35], [7.98, 2.01, 3.37], [6.63, 4.35, 3.36], [5.27, 6.69, 3.35], [-4.2, 9.03, 3.35], [-0.13, 2.01, 3.37], [-1.49, 4.36, 3.36], [-2.84, 6.69, 3.34], [-1.49, 9.03, 3.34], [2.57, 2.01, 3.35], [1.23, 4.35, 3.35], [-0.13, 6.69, 3.35], [1.22, 9.03, 3.36], [5.29, 2.0, 3.36], [3.93, 4.34, 3.35], [2.58, 6.69, 3.35], [7.95, 0.45, 5.54], [6.59, 2.8, 5.53], [5.26, 5.15, 5.5], [3.91, 7.49, 5.52], [-0.16, 0.45, 5.51], [-1.51, 2.79, 5.5], [-2.85, 5.14, 5.5], [-4.19, 7.48, 5.5], [2.52, 0.48, 5.43], [1.19, 2.8, 5.49], [-0.16, 5.14, 5.5], [-1.5, 7.47, 5.49], [5.27, 0.47, 5.49], [3.91, 2.8, 5.5], [2.55, 5.15, 5.51], [1.21, 7.48, 5.52], [3.86, 9.07, 7.64], [7.9, 2.0, 7.64], [6.59, 4.39, 7.64], [5.27, 6.72, 7.63], [-4.19, 9.04, 7.59], [-0.17, 2.01, 7.61], [-1.53, 4.35, 7.63], [-2.8, 6.68, 7.64], [-1.54, 9.07, 7.48], [2.53, 2.05, 7.6], [1.18, 4.37, 7.58], [-0.15, 6.76, 7.68], [1.14, 9.0, 7.72], [5.25, 1.98, 7.67], [3.92, 4.37, 7.61], [2.56, 6.74, 7.66], [6.47, 2.9, 9.77], [5.22, 5.29, 9.74], [4.0, 7.51, 9.72], [-0.07, 0.4, 9.65], [-1.58, 2.65, 9.68], [-2.88, 5.02, 9.76], [-4.0, 7.48, 9.68], [2.6, 0.54, 9.62], [1.11, 2.84, 9.65], [-0.24, 5.12, 9.68], [1.42, 7.33, 10.09], [4.72, -0.88, 9.65], [3.84, 2.93, 9.69], [2.49, 5.11, 9.62], [7.44, 0.59, 10.02]]}, "run_times": ["search for forms and paths on the learned potential PET-MAD, 20 runs (95 to 187 atoms): 2 to 3,744 s each on 8 vCPUs (AMD EPYC, Intel Xeon).", "search for forms and paths on the learned potential PET-MAD, 2 runs (186 to 188 atoms): 5,179 to 13,969 s each on 16 vCPUs (AMD EPYC, Intel Xeon).", "force constants on the learned potential PET-MAD, from which DFT's optimiser starts, 13 runs (186 to 187 atoms): 60 to 347 s each on 8 vCPUs (AMD EPYC, Intel Xeon).", "r²SCAN relaxations of forms, paths and saddles in the DFT code, 15 runs (186 to 187 atoms): 15 to 239 s each on one H100.", "r²SCAN single point, with a search for lower electronic states, in the DFT code, 11 runs (186 to 187 atoms): 50 to 70 s each on one H100.", "PBEsol stresses of the perfect crystal, for its lattice, in the DFT code (2 atoms): 13 s on 16 vCPUs (AMD EPYC).", "PBEsol single point, with a search for lower electronic states, in the DFT code, 5 runs (186 to 187 atoms): 29 to 35 s each on one H100.", "RPBE stresses of the perfect crystal, for its lattice, in the DFT code (2 atoms): 13 s on 16 vCPUs (AMD EPYC).", "RPBE single point, with a search for lower electronic states, in the DFT code, 5 runs (186 to 187 atoms): 30 to 41 s each on one H100.", "r²SCAN single point, with a search for lower electronic states, in the DFT code (187 atoms): 47 s on one H200.", "PBEsol single point, with a search for lower electronic states, in the DFT code (187 atoms): 29 s on one H200.", "RPBE single point, with a search for lower electronic states, in the DFT code (187 atoms): 29 s on one H200.", "r²SCAN relaxations of forms, paths and saddles in the DFT code, 12 runs (95 to 96 atoms): 220 to 1,265 s each on 8 vCPUs (AMD EPYC, Intel Xeon).", "r²SCAN single point, with a search for lower electronic states, in the DFT code, 8 runs (95 to 96 atoms): 584 to 3,179 s each on 8 vCPUs (AMD EPYC, AMD EPYC 9755, Intel Xeon).", "PBEsol single point, with a search for lower electronic states, in the DFT code, 4 runs (95 to 96 atoms): 355 to 676 s each on 8 vCPUs (AMD EPYC, AMD EPYC 9755).", "RPBE single point, with a search for lower electronic states, in the DFT code, 4 runs (95 to 96 atoms): 338 to 767 s each on 8 vCPUs (AMD EPYC, AMD EPYC 9755)."]}